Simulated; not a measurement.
{"property": "how strain changes a point defect's energies", "host": "polar Hf0.5Zr0.5O2 with its cations ordered", "formula": "HfZrO4", "defect": "La on a site of Zr paired with Si on a site of Hf", "symbol": "La_Zr–Si_Hf", "method": "Plane-wave PAW DFT, in a supercell of 144 sites with one k-point away from Γ, Gaussian smearing of 0.01 eV and no symmetry, at 0 K and without vibrations, dispersion or spin–orbit coupling. Each charge starts from its own lowest site, structure and spin, which a search of many sites, rebonded shapes and random moves had found in r²SCAN and HSE06, without strain and with an older build. HSE06 relaxed the atoms to 0.005 eV/Å without strain, and to 0.01 at each strain of the series. DD-r²SCAN and r²SCAN each moved the atoms again, without strain. Each method has its own lattice and elastic constants, and its cutoff's middle is 510 eV in HSE06, 570 eV in DD-r²SCAN and 570 eV in r²SCAN. DD-r²SCAN is a dielectric-dependent global hybrid on r²SCAN, whose 20.5% of exact exchange is the inverse of r²SCAN's optical permittivity. Each relaxed cell was searched for lower electronic states. A strained one starts from the unstrained structure and magnetic order, so another form may come lower under strain. Dipoles come from the stress less the perfect supercell's, averaged over the defect's own symmetry. Charged formation energies have Kumagai and Oba's correction, with r²SCAN's static permittivity and its slope in the strain. Their dipoles take the band edge's own slope, in place of the program's estimated offset.", "known_error": "Against measurements, and as a share of their mean size, HSE06 missed the volumes of 12 dopants in Si, Ge, GaAs and diamond by 20% on average, the pressure shifts of 16 levels in Si, Ge, GaAs and InP by 19%, and the traceless dipoles of 6 defects in Si and diamond by 26%, with every clear sign right. Most of those levels' shifts are largely the band's own. No other host was checked, and so no oxide or nitride.", "definitions": "Strain and stress are positive in tension. The conventional cell's a lies along x and its b in the plane of x and y, and tensors are listed as xx, yy, zz, yz, xz and xy. The elastic dipole is minus the formation energy's slope in the strain, with the atoms' chemical potentials fixed. The relaxation volume is that energy's slope in the pressure, where 1 Å³ is 6.24 meV/GPa. It's the crystal's change of volume at a fixed number of sites. An atom's listed neighbours are only its nearest, and may leave out bonds that are over about a tenth longer. A charged defect's values depend on where its electrons go, and have the Fermi level tied to the valence band's top unless they name the conduction band. Where a strain splits either edge, dipoles and slopes take its mean, while the series takes the highest valence state and the lowest conduction one. Under biaxial strain the crystal is a film on the named plane with a free face, and under uniaxial stress a bar along the named direction with free sides, both by linear elasticity. The values hold only for the printed form and its copies under the host's symmetry. Any form on an unlike site or along an unlike bond wasn't strained, though it can lie close in energy and have slopes of the other sign.", "notes": ["By the search it can also take the charge 0, +1 and +2, at which it wasn't strained."], "host_crystal": {"space_group": "Pc", "a_b_c_Å": {"HSE06": [5.256, 5.046, 5.072], "DD-r²SCAN": [5.242, 5.034, 5.059], "r²SCAN": [5.265, 5.051, 5.078]}, "β_in_HSE06_degrees": 90.2, "volume_per_atom_Å3": {"HSE06": 11.21, "DD-r²SCAN": 11.13, "r²SCAN": 11.25}, "bulk_modulus_GPa": {"HSE06": 215, "DD-r²SCAN": 227, "r²SCAN": 214}, "elastic_constants_in_HSE06_GPa": {"C11": 370, "C12": 141, "C13": 105, "C22": 415, "C23": 132, "C25": 3, "C33": 406, "C35": 3, "C44": 95, "C46": -2, "C55": 88, "C66": 130}, "band_gap_eV": {"HSE06": 5.63, "DD-r²SCAN": 6.36, "r²SCAN": 4.47}, "gap_under_pressure_meV_per_GPa": {"HSE06": 10.9, "DD-r²SCAN": 13.5, "r²SCAN": 13.0}, "dipole_to_add_per_unit_charge_for_the_conduction_band_in_HSE06_eV": [-0.3, 3.6, 4.3, 0.0, 0.6, 0.0]}, "states": [{"charge": -1, "net_spin_μB": 0, "structure_in_HSE06": {"point_group_within_0.1_Å": "1", "in_words": "One La has 7 O at 2.30 to 2.53 Å and 1 O at 2.71 Å, and lies 0.25 Å from a site of Zr, which in the perfect crystal has 7 neighbours at a mean 2.16 Å. One Si has 4 O at 1.65 to 1.69 Å, and lies 0.16 Å from a site of Hf, which in the perfect crystal has 7 neighbours at a mean 2.15 Å. The host's other largest moves are O by 0.75 Å, O by 0.68 Å, O by 0.59 Å and O by 0.37 Å.", "nearest_atoms_Å": ["La -0.01 1.24 1.25", "Si 0.01 -1.24 -1.25", "O 0.93 -0.51 -0.09", "O -0.74 0.06 -1.99", "O 0.89 -2.18 -2.35", "O -1.00 -2.21 -0.31", "O 1.29 2.57 2.61", "O -2.03 0.33 0.44", "O -0.84 0.35 3.28", "O 1.53 2.57 -0.09", "O -1.29 2.84 -0.09", "O -1.46 2.82 2.59", "O 1.57 -2.89 0.14", "O 1.82 0.28 -2.56", "O 1.74 -0.12 2.80"]}, "Bader_charges_and_volumes_in_HSE06": "La +2.20 e and 16.2 Å³; Si +3.29 e and 2.9 Å³; the perfect host's Hf +2.78 e and 9.7 Å³; the perfect host's O -1.38 e and 11.9 Å³; the perfect host's Zr +2.74 e and 9.8 Å³", "elastic_dipole_eV": {"HSE06": [20.6, 22.6, 19.2, 3.6, -0.7, 2.6], "DD-r²SCAN": [20.9, 24.0, 20.5, 3.6, -0.9, 2.9], "r²SCAN": [20.7, 23.5, 19.7, 3.3, -0.7, 2.7]}, "relaxation_volume_Å3": {"HSE06": 15.4, "DD-r²SCAN": 15.3, "r²SCAN": 15.8}, "relaxation_volume_with_the_Fermi_level_at_the_conduction_band_Å3": {"HSE06": 13.7, "DD-r²SCAN": 13.2, "r²SCAN": 13.7}, "slopes_of_the_formation_energy": {"meV_per_%_of_biaxial_strain": {"(0 0 1)": {"HSE06": -320, "DD-r²SCAN": -326, "r²SCAN": -323}}, "meV_per_%_of_strain_under_uniaxial_stress": {"[1 0 0]": {"HSE06": -109, "DD-r²SCAN": -101, "r²SCAN": -103}}}}], "agreement_of_the_methods": "Each of the defect's volumes and slopes has 3 methods. Of the 4 that aren't close to zero, they agree on every sign, and their range is a median 4% of the largest size.", "series_in_HSE06": {"hydrostatic_pressure": {"volume_change_%": [-1.5, 0.0, 1.5], "pressure_GPa": [3.38, 0.0, -3.06], "band_gap_eV": [5.668, 5.627, 5.598], "charge_-1": {"change_in_formation_energy_meV": [304, 0, -310], "mean_distance_from_La_to_its_7_nearest_O_Å": [2.393, 2.405, 2.418], "mean_distance_from_Si_to_its_4_nearest_O_Å": [1.677, 1.676, 1.676]}}, "biaxial_strain_on_(0 0 1)": {"strain_%": [-2.0, -1.0, 0.0, 1.0, 2.0], "stress_GPa": [-10.21, -4.89, 0.0, 4.36, 8.01], "volume_change_per_unit_strain": 1.42, "band_gap_eV": [5.648, 5.638, 5.627, 5.625, 5.643], "rise_of_the_valence_top_beyond_its_mean_slope_meV": [0, -1, 0, -4, -19], "charge_-1": {"change_in_formation_energy_meV": [487, 282, 0, -345, -744], "mean_distance_from_La_to_its_7_nearest_O_Å": [2.388, 2.395, 2.405, 2.417, 2.43], "mean_distance_from_Si_to_its_4_nearest_O_Å": [1.68, 1.678, 1.676, 1.674, 1.672]}}, "uniaxial_stress_along_[1 0 0]": {"strain_%": [-1.0, 0.0, 1.0], "stress_GPa": [-3.24, 0.0, 2.98], "volume_change_per_unit_strain": 0.55, "band_gap_eV": [5.607, 5.627, 5.648], "charge_-1": {"change_in_formation_energy_meV": [92, 0, -121], "mean_distance_from_La_to_its_7_nearest_O_Å": [2.402, 2.405, 2.409], "mean_distance_from_Si_to_its_4_nearest_O_Å": [1.678, 1.676, 1.674]}}}, "run_times": ["HSE06 relaxation and search for lower states of the perfect supercell, in the DFT code (144 atoms): 38 s on one H100.", "HSE06 relaxation and search for lower states, in the DFT code (144 atoms): 39 s on one H100.", "HSE06 relaxations and searches for lower states under strain of the perfect supercell, in the DFT code, 2 runs (144 atoms): 71 to 140 s each on one H200.", "HSE06 relaxations and searches for lower states under strain of the perfect supercell, in the DFT code (144 atoms): 72 s on one H100.", "HSE06 relaxations and searches for lower states under strain, in the DFT code (144 atoms): 270 s on one H100.", "DD-r²SCAN relaxation and search for lower states of the perfect supercell, in the DFT code (144 atoms): 51 s on one H100.", "DD-r²SCAN relaxation and search for lower states, in the DFT code (144 atoms): 51 s on one H100.", "r²SCAN relaxation and search for lower states of the perfect supercell, in the DFT code (144 atoms): 185 s on 8 vCPUs (AMD EPYC).", "r²SCAN relaxation and search for lower states, in the DFT code (144 atoms): 378 s on 8 vCPUs (AMD EPYC 9755)."]}